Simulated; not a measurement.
{"material": "P-1 In₄Sn₃O₁₂(01-1) on Cmcm SnSe(111)", "family": "junctions of semiconductors and insulators", "design": {"substrate": "SnSe Cmcm", "film": "In4Sn3O12", "fit": 1}, "method": "One abrupt interface between two stoichiometric slabs in vacuum, at 0 K, with the film strained to the substrate. Indices are on the axes of each space group's standard setting. Each crystal was relaxed beforehand in r²SCAN+rVV10 in VASP. The learned potential PET-MAD ranked its faces and endings, and with D3 chose the arrangement, and but for magnetic metals and some other magnets set the film's thinning and inner displacements and each slab's far face, which DFT holds as they are. r²SCAN+rVV10 in our DFT code (PAW, 480 eV, dipole correction) relaxed up to 6 Å on each side of the interface, and the same atoms of each slab alone, for up to three pairs of endings. The values are those of the pair with the highest work of separation less the cost of its two cuts, which is the potential's less what the bare slabs gain in DFT. Band edges are those of the unstrained bulk crystals in HSE06, plus any spin–orbit shift from r²SCAN in VASP, lined up by the atoms' potentials in each slab's middle, and followed to the interface along any field there.", "check_against_measurements": {"summary": "The valence offsets were compared with published measurements on 103 pairs, whatever face was measured, and the conduction offsets on 40, many of them derived from measured gaps. They were 0.91 and 0.93 eV off (root mean square). Half of the valence offsets were within 0.38 eV, but 19 missed by over 1 eV, and the worst by 3.9 eV. Sorted afterwards, those with a face that is said to be made neutral by a partly filled plane, or with a warning of a field, did no better than predicting no change, and those with a gap of over 6 eV were about 1.2 eV off. The work and the dipole are unchecked. About a fifth of the library was added after this comparison: most of its magnets, ordered alloys and semimetals, every crystal of over 24 atoms, and those with Pr, Nd or a noble gas.", "properties": {"valence offset": {"bar": "missed, with a mean error in a change of 0.92 eV, against a bar of 0.35 and 1.76 for predicting no change", "least_change_taken_as_resolved": "0.95 eV"}, "conduction offset": {"bar": "missed, with a mean error in a change of 0.70 eV, against a bar of 0.35 and 1.42 for predicting no change", "least_change_taken_as_resolved": "0.95 eV"}}}, "known_limit": "Our DFT code often warns that a k-mesh, which is shifted off Γ, lacks the crystal's symmetry. For 107 bulk crystals with that warning, the HSE06 gaps were within 0.1 eV of VASP's. Its effect on the slabs is untested.", "warnings": ["Only those faces of In₄Sn₃O₁₂ that have small cells were tried, so it may have one of lower energy.", "In₄Sn₃O₁₂ is an ordered cell, which stands for a crystal whose mixed atoms are usually disordered.", "Nothing tests how far the two crystals would react in time, or whether this interface could be grown. Other faces, endings or oxygen contents can give very different values."], "caution": "Some of these results are doubtful; see the notes after them.", "substrate": {"formula": "SnSe", "space_group": "Cmcm", "lattice_lengths_A": [4.255, 11.738, 4.228], "face": "(111)", "cells_in_the_ending": 1, "outer_planes_before_relaxing": "SnSe, SnSe at 0.7 Å, SnSe at 2.9 Å", "on_the_relaxed_bare_face": "each element's outermost atom lies at a depth of 0.0 Å for Se and 0.1 Å for Sn", "hse06_gap_eV": 0.49, "r2scan_rvv10_gap_without_spin_orbit_coupling_eV": 0.32, "spin_orbit_coupling_included": true, "bare_ionisation_energy_eV": 4.61, "bare_electron_affinity_eV": 4.13}, "film": {"formula": "In4Sn3O12", "space_group": "P-1", "lattice_lengths_A": [6.178, 6.266, 12.492], "face": "(01-1)", "cells_in_the_ending": 1, "outer_planes_before_relaxing": "O₂, O₃ at 0.4 Å, In₃O at 0.9 Å, InSn₃ at 1.2 Å", "on_the_relaxed_bare_face": "each element's outermost atom lies at a depth of 0.0 Å for O, 0.8 Å for In and 1.2 Å for Sn", "note": "The lattice lengths are the unstrained crystal's, and the bare levels the strained film's.", "hse06_gap_eV": 2.78, "r2scan_rvv10_gap_without_spin_orbit_coupling_eV": 1.78, "spin_orbit_coupling_included": true, "bare_ionisation_energy_eV": 8.3, "bare_electron_affinity_eV": 5.52}, "fit": "1 cell of In₄Sn₃O₁₂(01-1) on 2 of SnSe(111), with [100] along [10-1], in 72.7 Å² and 216 atoms; the film is strained by −2.9% and −4.2% in the plane and +4.3% along its normal", "values": {"valence_offset_eV": -3.29, "conduction_offset_eV": -0.99, "work_of_separation_J_per_m2": 0.77, "shortest_distance_across_A": 2.18, "interface_dipole_eV": 0.4, "alignment": "a broken gap (type III), with the lower conduction edge in In₄Sn₃O₁₂ and the higher valence edge in SnSe"}, "standard_errors": {"work_of_separation_J_per_m2": 0.02, "valence_offset_eV": 0.21, "conduction_offset_eV": 0.21, "interface_dipole_eV": 0.2, "shortest_distance_across_A": 0.01}, "definitions": {"valence_offset_eV": "The film's valence edge less the substrate's.", "conduction_offset_eV": "The film's conduction edge less the substrate's.", "work_of_separation_J_per_m2": "The energy to part the interface into two relaxed slabs, with the film still strained.", "shortest_distance_across_A": "The shortest distance between an atom of the substrate and one of the film.", "interface_dipole_eV": "How far joining raises the film's levels against the substrate's, from where a common vacuum level puts them.", "standard_errors": "Rough allowances for tied endings, a field in a slab, charge in r²SCAN's bands or a semimetal's gap on the k-mesh. They aren't statistical, and leave out the method's own error."}, "search": ["the learned potential PET-MAD, with D3's dispersion, relaxed 32 placings of 2 pairs of endings, and has a work of separation of 0.83 J/m² for this one", "SnSe ends, before relaxing and in one cell of its face, in SnSe, SnSe at 0.7 Å, SnSe at 2.9 Å", "In₄Sn₃O₁₂ ends, before relaxing and in one cell of its face, in O₂, O₃ at 0.4 Å, In₃O at 0.9 Å, InSn₃ at 1.2 Å"], "other_endings": ["in the same DFT with In₄Sn₃O₁₂ ending in O₄, O₂ at 0.6 Å, InSn₃ at 0.9 Å, In₃O at 1.2 Å, which ranks 0.05 J/m² behind: valence offset −3.43 eV, conduction offset −1.14 eV, dipole +0.36 eV and work of separation 0.73 J/m², with a bare ionisation energy of 8.40 eV for In₄Sn₃O₁₂ and O–Sn nearest across (its joined cell's furthest atom, of Sn, moved 0.75 Å; less sure, for a field in a slab and charge in r²SCAN's own bands)", "another pair of endings ties with the first, in this ranking or in the potential's alone, so its values could have come first"], "bonding": "shortest distance across 2.18 Å (O–Sn, the film's atom first); contacts within 1.17 times their covalent radii and 0.7 Å of both atoms' shortest: O–Sn 2.8 per nm² at 2.18–2.20 Å, Sn–Se 1.4 per nm² at 2.74 Å, In–Se 1.4 per nm² at 2.83 Å", "structure": {"cell_A": [[5.999, 0.0, 0.0], [2.98, 12.115, 0.0], [0.0, 0.0, 60.48]], "symbols": "Sn Se Se Sn Sn Se Se Sn Sn Se Se Sn Sn Se Se Sn Sn Se Se Sn Sn Se Se Sn Sn Se Se Sn Sn Se Se Sn Sn Se Se Sn Sn Se Se Sn Sn Se Se Sn Sn Se Se Sn Sn Se Se Sn Sn Se Se Sn Sn Se Se Sn Sn Se Se Sn O O O O O O In In In Sn Sn Sn In O O O O O O O O O O O O In Sn Sn Sn In In In O O O O O O O O O O O O In In In Sn Sn Sn In O O O O O O O O O O O O In Sn Sn Sn In In In O O O O O O O O O O O O In In In Sn Sn Sn In O O O O O O O O O O O O In Sn Sn Sn In In In O O O O O O O O O O O O In In In Sn Sn Sn In O O O O O O O O O O O O In Sn Sn Sn In In In O O O O O O", "substrate_atoms": 64, "positions_from_the_learned_potential_A": [[5.21, 0.57, 6.93], [2.04, 0.82, 6.88], [5.11, 3.26, 7.45], [1.93, 3.4, 7.56], [6.67, 6.08, 9.58], [5.02, 0.23, 9.68], [2.01, 2.63, 10.26], [5.13, 2.95, 10.23], [3.65, 5.31, 12.61], [6.65, 5.55, 12.68], [5.16, 1.88, 13.28], [2.16, 2.11, 13.35], [6.67, 4.57, 15.52], [3.67, 4.81, 15.58], [2.18, 1.13, 16.19], [5.18, 1.37, 16.25], [3.69, 3.83, 18.43], [6.69, 4.06, 18.49], [5.2, 0.39, 19.1], [2.2, 0.63, 19.16], [6.71, 3.08, 21.33], [3.71, 3.32, 21.39], [6.71, 5.71, 22.0], [3.71, 5.94, 22.06], [3.51, 2.32, 24.39], [0.73, 2.68, 24.54], [3.82, 5.01, 24.94], [6.53, 5.41, 24.86], [6.32, 1.66, 27.17], [3.57, 1.8, 27.14], [6.34, 4.14, 28.45], [3.62, 4.38, 27.86], [3.7, 6.63, 6.93], [6.53, 6.88, 6.88], [3.6, 9.32, 7.45], [6.42, 9.46, 7.56], [2.18, 0.02, 9.58], [3.51, 6.29, 9.68], [6.5, 8.69, 10.26], [3.62, 9.01, 10.23], [8.14, 11.37, 12.61], [5.14, 11.61, 12.68], [3.65, 7.93, 13.28], [6.65, 8.17, 13.35], [5.16, 10.63, 15.52], [8.16, 10.86, 15.58], [6.67, 7.19, 16.19], [3.67, 7.43, 16.25], [8.18, 9.88, 18.43], [5.18, 10.12, 18.49], [3.69, 6.45, 19.1], [6.69, 6.69, 19.16], [5.2, 9.14, 21.33], [8.2, 9.38, 21.39], [5.2, 11.76, 22.0], [8.2, 12.0, 22.06], [2.54, 8.38, 24.44], [5.28, 8.61, 24.26], [8.28, 11.08, 24.77], [5.54, 11.2, 24.94], [6.02, 7.78, 27.75], [2.68, 7.94, 27.18], [5.66, 10.44, 27.72], [2.88, 10.52, 27.84], [3.49, 9.87, 53.6], [6.59, 8.15, 53.52], [6.58, 11.6, 53.36], [3.3, 6.3, 53.26], [3.37, 3.13, 53.14], [6.74, 4.81, 53.03], [4.46, 8.17, 52.82], [4.61, 4.77, 52.61], [4.56, 11.32, 52.54], [1.55, 3.07, 52.35], [4.22, 1.11, 52.3], [7.46, 6.69, 52.42], [7.56, 9.88, 52.57], [2.15, 1.16, 52.04], [5.62, 2.55, 52.16], [8.66, 11.78, 51.68], [5.43, 6.68, 51.65], [5.39, 9.66, 51.5], [2.54, 8.27, 51.52], [4.39, 4.58, 50.49], [1.64, 3.24, 50.34], [1.55, 6.08, 50.38], [4.28, 1.19, 50.2], [7.39, 10.29, 49.9], [4.72, 11.73, 49.78], [5.44, 3.01, 49.63], [5.54, 6.2, 49.66], [8.67, 11.75, 49.5], [5.51, 9.88, 49.44], [2.44, 1.51, 49.25], [2.3, 8.12, 49.4], [2.57, 4.78, 49.11], [6.21, 8.0, 49.09], [3.62, 9.61, 48.83], [3.76, 6.59, 48.74], [0.38, 1.51, 48.62], [6.23, 4.66, 48.44], [3.64, 3.11, 48.29], [8.3, 11.6, 47.46], [5.74, 10.07, 47.33], [2.61, 1.05, 47.14], [2.21, 8.12, 47.05], [2.38, 5.08, 46.94], [5.8, 6.65, 46.67], [3.39, 9.96, 46.64], [3.68, 6.62, 46.46], [0.54, 1.06, 46.48], [6.51, 4.79, 46.33], [3.33, 2.9, 46.27], [6.44, 8.49, 46.16], [6.51, 11.69, 46.05], [1.28, 2.95, 45.99], [4.63, 4.37, 45.8], [4.71, 1.45, 45.54], [4.44, 8.57, 45.47], [4.27, 11.48, 45.36], [7.56, 10.03, 45.27], [3.41, 6.44, 44.33], [6.71, 5.0, 44.24], [6.54, 7.91, 44.13], [3.28, 2.92, 44.06], [6.35, 12.1, 43.81], [0.71, 1.41, 43.62], [4.46, 4.78, 43.56], [4.54, 7.99, 43.45], [4.67, 1.47, 43.34], [4.46, 11.68, 43.28], [1.45, 3.3, 43.12], [7.3, 9.85, 43.15], [7.58, 6.51, 42.97], [5.18, 9.82, 42.94], [8.59, 11.39, 42.67], [2.77, 8.35, 42.55], [5.38, 3.31, 42.46], [5.24, 6.41, 42.28], [2.68, 4.88, 42.14], [4.33, 1.25, 41.31], [4.76, 11.83, 41.17], [1.63, 2.82, 40.99], [7.22, 9.89, 40.9], [7.4, 6.85, 40.78], [4.81, 8.42, 40.51], [8.41, 11.73, 40.48], [2.69, 8.38, 40.3], [5.56, 2.82, 40.33], [5.53, 6.55, 40.17], [2.34, 4.66, 40.11], [5.45, 10.25, 40.0], [2.55, 1.34, 39.89], [6.3, 4.71, 39.83], [3.64, 6.14, 39.64], [3.73, 3.21, 39.39], [3.46, 10.33, 39.32], [0.3, 1.12, 39.2], [6.58, 11.79, 39.12], [2.43, 8.21, 38.18], [5.72, 6.76, 38.09], [5.55, 9.67, 37.98], [2.3, 4.68, 37.91], [2.38, 1.75, 37.65], [5.73, 3.18, 37.47], [3.48, 6.55, 37.4], [3.55, 9.75, 37.29], [3.69, 3.23, 37.18], [0.5, 1.33, 37.12], [6.47, 5.07, 36.97], [6.32, 11.62, 36.99], [6.6, 8.27, 36.81], [4.19, 11.58, 36.78], [4.63, 1.04, 36.51], [7.78, 10.11, 36.4], [4.4, 5.07, 36.3], [4.25, 8.17, 36.12], [1.7, 6.64, 35.99], [3.35, 3.02, 35.14], [0.77, 1.47, 34.99], [6.6, 4.63, 34.8], [6.23, 11.64, 34.71], [6.4, 8.59, 34.59], [3.79, 10.22, 34.35], [4.44, 1.37, 34.36], [7.69, 10.14, 34.12], [4.58, 4.59, 34.18], [4.49, 8.36, 34.05], [7.32, 6.49, 33.99], [4.47, 12.03, 33.82], [1.55, 3.11, 33.8], [5.27, 6.54, 33.58], [2.63, 7.94, 33.46], [2.73, 5.01, 33.31], [8.44, 12.11, 33.14], [5.31, 2.83, 33.01], [2.62, 1.48, 32.97], [7.4, 9.96, 31.94], [4.61, 8.68, 31.93], [4.51, 11.53, 31.77], [7.31, 6.45, 31.79], [1.42, 3.52, 31.53], [4.81, 4.92, 31.53], [2.45, 8.29, 31.14], [8.51, 11.61, 31.15], [2.77, 4.99, 31.23], [5.51, 3.13, 30.95], [5.38, 6.87, 31.14], [2.4, 1.42, 30.87], [5.6, 10.12, 30.61], [6.29, 1.3, 30.37], [3.59, 3.08, 30.22], [6.74, 12.03, 30.29], [3.42, 6.65, 30.2], [3.19, 10.09, 29.9], [6.43, 8.23, 29.83]], "relaxed_positions_A": [[5.21, 0.57, 6.93], [2.04, 0.82, 6.88], [5.11, 3.26, 7.45], [1.93, 3.4, 7.56], [6.67, 6.08, 9.58], [5.02, 0.23, 9.68], [2.01, 2.63, 10.26], [5.13, 2.95, 10.23], [3.65, 5.31, 12.61], [6.65, 5.55, 12.68], [5.16, 1.88, 13.28], [2.16, 2.11, 13.35], [6.67, 4.57, 15.52], [3.67, 4.81, 15.58], [2.18, 1.13, 16.19], [5.18, 1.37, 16.25], [3.69, 3.83, 18.43], [6.69, 4.06, 18.49], [5.2, 0.39, 19.1], [2.2, 0.63, 19.16], [6.71, 3.08, 21.33], [3.71, 3.32, 21.39], [6.71, 5.71, 22.0], [3.71, 5.94, 22.06], [3.53, 2.32, 24.38], [0.74, 2.73, 24.55], [3.81, 5.01, 24.94], [6.56, 5.46, 24.82], [6.36, 1.68, 27.18], [3.63, 1.84, 27.17], [6.38, 4.21, 28.59], [3.65, 4.46, 27.77], [3.7, 6.63, 6.93], [6.53, 6.88, 6.88], [3.6, 9.32, 7.45], [6.42, 9.46, 7.56], [2.18, 0.02, 9.58], [3.51, 6.29, 9.68], [6.5, 8.69, 10.26], [3.62, 9.01, 10.23], [8.14, 11.37, 12.61], [5.14, 11.61, 12.68], [3.65, 7.93, 13.28], [6.65, 8.17, 13.35], [5.16, 10.63, 15.52], [8.16, 10.86, 15.58], [6.67, 7.19, 16.19], [3.67, 7.43, 16.25], [8.18, 9.88, 18.43], [5.18, 10.12, 18.49], [3.69, 6.45, 19.1], [6.69, 6.69, 19.16], [5.2, 9.14, 21.33], [8.2, 9.38, 21.39], [5.2, 11.76, 22.0], [8.2, 12.0, 22.06], [2.51, 8.4, 24.39], [5.28, 8.62, 24.26], [8.28, 11.1, 24.78], [5.49, 11.23, 24.87], [6.02, 7.77, 27.74], [2.64, 7.97, 27.17], [5.59, 10.43, 27.78], [2.82, 10.55, 27.84], [3.48, 9.85, 53.6], [6.58, 8.13, 53.52], [6.57, 11.58, 53.35], [3.29, 6.28, 53.26], [3.36, 3.1, 53.14], [6.73, 4.79, 53.03], [4.45, 8.15, 52.82], [4.59, 4.75, 52.6], [4.55, 11.29, 52.53], [1.54, 3.05, 52.35], [4.2, 1.09, 52.3], [7.45, 6.67, 52.42], [7.55, 9.86, 52.57], [2.14, 1.14, 52.03], [5.61, 2.53, 52.16], [8.65, 11.75, 51.68], [5.42, 6.66, 51.65], [5.38, 9.64, 51.5], [2.53, 8.24, 51.52], [4.38, 4.56, 50.49], [1.63, 3.22, 50.34], [1.54, 6.06, 50.37], [4.27, 1.17, 50.2], [7.38, 10.27, 49.89], [4.71, 11.71, 49.78], [5.43, 2.99, 49.63], [5.53, 6.18, 49.66], [8.66, 11.72, 49.5], [5.5, 9.86, 49.43], [2.42, 1.49, 49.25], [2.29, 8.1, 49.4], [2.56, 4.76, 49.1], [6.2, 7.98, 49.09], [3.61, 9.59, 48.83], [3.75, 6.57, 48.74], [0.36, 1.48, 48.62], [6.21, 4.64, 48.43], [3.63, 3.09, 48.29], [8.29, 11.58, 47.46], [5.73, 10.05, 47.33], [2.6, 1.03, 47.14], [2.2, 8.1, 47.05], [2.37, 5.06, 46.93], [5.79, 6.63, 46.67], [3.38, 9.94, 46.63], [3.67, 6.6, 46.45], [0.53, 1.04, 46.48], [6.5, 4.77, 46.33], [3.31, 2.87, 46.26], [6.43, 8.47, 46.15], [6.5, 11.67, 46.05], [1.27, 2.93, 45.98], [4.62, 4.35, 45.8], [4.7, 1.42, 45.54], [4.43, 8.55, 45.47], [4.26, 11.45, 45.36], [7.55, 10.01, 45.27], [3.4, 6.42, 44.33], [6.7, 4.98, 44.24], [6.53, 7.89, 44.13], [3.27, 2.89, 44.06], [6.34, 12.08, 43.81], [0.7, 1.39, 43.62], [4.45, 4.76, 43.55], [4.53, 7.97, 43.45], [4.66, 1.45, 43.34], [4.45, 11.66, 43.28], [1.44, 3.28, 43.12], [7.29, 9.83, 43.15], [7.57, 6.49, 42.97], [5.17, 9.8, 42.94], [8.58, 11.37, 42.67], [2.76, 8.33, 42.55], [5.37, 3.29, 42.46], [5.23, 6.39, 42.28], [2.67, 4.86, 42.14], [4.32, 1.23, 41.3], [4.75, 11.81, 41.17], [1.62, 2.79, 40.99], [7.21, 9.87, 40.9], [7.39, 6.82, 40.78], [4.8, 8.4, 40.51], [8.4, 11.71, 40.48], [2.68, 8.36, 40.3], [5.54, 2.8, 40.33], [5.52, 6.53, 40.17], [2.33, 4.64, 40.11], [5.44, 10.23, 40.0], [2.54, 1.32, 39.89], [6.29, 4.69, 39.83], [3.63, 6.11, 39.64], [3.72, 3.19, 39.38], [3.44, 10.31, 39.32], [0.29, 1.1, 39.2], [6.57, 11.77, 39.11], [2.42, 8.19, 38.17], [5.71, 6.74, 38.09], [5.54, 9.65, 37.97], [2.29, 4.66, 37.91], [2.37, 1.73, 37.65], [5.72, 3.15, 37.46], [3.47, 6.53, 37.4], [3.54, 9.73, 37.29], [3.68, 3.21, 37.18], [0.49, 1.31, 37.12], [6.46, 5.04, 36.96], [6.3, 11.6, 36.99], [6.59, 8.25, 36.81], [4.18, 11.56, 36.78], [4.62, 1.02, 36.51], [7.77, 10.09, 36.39], [4.39, 5.05, 36.3], [4.24, 8.15, 36.12], [1.69, 6.62, 35.98], [3.34, 2.99, 35.16], [0.78, 1.44, 35.02], [6.59, 4.58, 34.83], [6.22, 11.61, 34.73], [6.38, 8.6, 34.62], [3.79, 10.2, 34.37], [4.42, 1.34, 34.34], [7.68, 10.11, 34.1], [4.58, 4.57, 34.15], [4.49, 8.35, 34.03], [7.32, 6.46, 33.98], [4.46, 12.0, 33.81], [1.54, 3.08, 33.81], [5.27, 6.52, 33.67], [2.61, 7.92, 33.49], [2.72, 4.99, 33.33], [8.44, 12.09, 33.15], [5.3, 2.79, 33.02], [2.6, 1.45, 32.98], [7.39, 9.94, 31.95], [4.62, 8.61, 31.93], [4.51, 11.47, 31.8], [7.29, 6.42, 31.81], [1.4, 3.5, 31.59], [4.79, 4.91, 31.62], [2.43, 8.27, 31.1], [8.5, 11.58, 31.15], [2.75, 4.96, 31.23], [5.51, 3.13, 30.95], [5.38, 6.83, 31.07], [2.39, 1.4, 30.87], [5.58, 10.09, 30.59], [6.28, 1.29, 30.43], [3.57, 3.08, 30.3], [6.73, 12.02, 30.33], [3.39, 6.6, 30.21], [3.17, 10.05, 29.94], [6.47, 8.2, 29.85]], "largest_force_eV_per_A": 0.019}, "notes_on_the_results": {"warnings": ["The slab of In₄Sn₃O₁₂ carries a field, by which its levels are put 0.15 eV lower at the interface than in its middle. The values are less sure for that.", "In r²SCAN's narrower gaps the two crystals' bands overlap, so charge that passes between them may make the offsets too small."]}, "run_times": ["structure search with the learned potential PET-MAD and D3 (216 atoms): 1,234 s on 16 vCPUs (AMD EPYC).", "r²SCAN+rVV10 potentials and edges of a bulk crystal in our DFT code, 2 runs (4 to 38 atoms): 6 to 14 s each on 16 vCPUs (AMD EPYC).", "HSE06 band edges of a bulk crystal in our DFT code (4 atoms): 9 s on 16 vCPUs (AMD EPYC).", "HSE06 band edges of a bulk crystal in our DFT code (38 atoms): 17 s on 60 vCPUs (AMD EPYC).", "r²SCAN+rVV10 relaxation of a slab in our DFT code, 5 runs (64 to 216 atoms): 151 to 2,131 s each on 16 vCPUs (Intel Xeon).", "r²SCAN+rVV10 single point of a slab in our DFT code, 5 runs (64 to 216 atoms): 73 to 1,199 s each on 16 vCPUs (Intel Xeon)."]}